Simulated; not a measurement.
{"property": "segregation of a dopant, solute or vacancy to a planar fault", "host": "SiC", "host_structure": "zinc-blende", "fault": "extrinsic stacking fault on (1 1 1)", "guest": "Sn on a site of Si, neutral", "series": ["Guests on sites of Si at the extrinsic stacking fault on (1 1 1) in zinc-blende SiC"], "definition": "A segregation energy is that of the cell with the guest at a site, less that with it at the reference, 11.6 Å from the fault's middle. A negative one means that the fault binds the guest. The record is for this charge alone, which needn't be the stable one.", "method": "r²SCAN, with plane waves and PAW, in a fixed periodic cell of 240 sites, in which the faults lie 25 Å apart and the guest 10.7 Å from its images. The learned potential PET-MAD, which knows no charge, relaxed 24 starts, with the guest or its neighbours pushed off each site. r²SCAN relaxed every atom, from each ideal site, shaken and without symmetry. The plane waves faded out smoothly about a cutoff of 390 eV, with Gaussian smearing of 0.01 eV, and energies are taken to zero width. The k-mesh was 2×2×1, shifted off Γ. The DFT code's search for lower electronic states ran on each final structure, and included magnetic ones. HSE06 and PBEsol repeated the main sites as single points on r²SCAN's structures, at 390 and 390 eV. The structures were scaled by 1.000 for PBEsol, which brings the pure host to that functional's own volume. There is no spin–orbit coupling, and no vibration or temperature. Neighbours are listed out to 2.30 Å, or to 1.22 times the nearest one's distance if that is more.", "known_errors": "No segregation energy has been checked against a measurement. Wider or longer cells moved ten guests' energies by 0.003 eV (3%) on average, and at most by 0.019. A search with about three times the starts, and harder shakes, changed one of 32 cases drawn at random by over 0.01 eV: an interstitial H, by 0.08. None of those guests had a lone pair.", "segregation_energy_on_the_site_nearest_the_fault's_middle_eV": {"r2SCAN": 0.002, "HSE06": 0.006, "PBEsol": 0.014}, "agreement": "A method is within 0.01 of zero, so the sign is unsure. They span 0.012, or 164% of their mean size.", "lowest_site_near_the_fault": {"height_ang": 1.57, "segregation_energy_eV": {"r2SCAN": -0.042, "HSE06": -0.04, "PBEsol": -0.037}}, "sites": [{"height_ang": -0.95, "segregation_energy_eV": {"r2SCAN": 0.002, "HSE06": 0.006, "PBEsol": 0.014}, "r2SCAN": {"without_the_guest": {"stacking": "cubic", "neighbours_ang": "4 C at 1.885", "bader_charge_e": 2.9}, "neighbours_ang": "4 C at 2.088", "move_off_the_site_ang": 0.01, "bader_charge_e": 1.64, "gap_on_a_mesh_that_misses_the_band_edges_eV": 2.23}}, {"height_ang": 1.57, "segregation_energy_eV": {"r2SCAN": -0.042, "HSE06": -0.04, "PBEsol": -0.037}, "r2SCAN": {"without_the_guest": {"stacking": "hexagonal", "neighbours_ang": "3 C at 1.888, 1 C at 1.893", "bader_charge_e": 2.88}, "neighbours_ang": "4 C at 2.090", "move_off_the_site_ang": 0.0, "bader_charge_e": 1.6, "gap_on_a_mesh_that_misses_the_band_edges_eV": 2.22}}, {"height_ang": -3.47, "segregation_energy_eV": {"r2SCAN": -0.042, "HSE06": -0.04, "PBEsol": -0.038}, "r2SCAN": {"without_the_guest": {"stacking": "hexagonal", "neighbours_ang": "3 C at 1.888, 1 C at 1.893", "bader_charge_e": 2.88}, "neighbours_ang": "3 C at 2.089, 1 C at 2.094", "move_off_the_site_ang": 0.0, "bader_charge_e": 1.6, "gap_on_a_mesh_that_misses_the_band_edges_eV": 2.25}}, {"height_ang": 4.09, "segregation_energy_eV": {"r2SCAN": -0.001}, "r2SCAN": {"without_the_guest": {"stacking": "cubic", "neighbours_ang": "4 C at 1.885", "bader_charge_e": 2.9}, "neighbours_ang": "4 C at 2.089", "move_off_the_site_ang": 0.01, "bader_charge_e": 1.64, "gap_on_a_mesh_that_misses_the_band_edges_eV": 2.21}}, {"height_ang": -11.01, "segregation_energy_eV": {"r2SCAN": 0.0}, "r2SCAN": {"without_the_guest": {"stacking": "cubic", "neighbours_ang": "4 C at 1.886", "bader_charge_e": 2.89}, "neighbours_ang": "4 C at 2.089", "move_off_the_site_ang": 0.0, "bader_charge_e": 1.61, "gap_on_a_mesh_that_misses_the_band_edges_eV": 2.26}}, {"height_ang": 11.64, "role": "the reference", "stands_at_eV": 0.0, "r2SCAN": {"without_the_guest": {"stacking": "cubic", "neighbours_ang": "4 C at 1.886", "bader_charge_e": 2.89}, "neighbours_ang": "4 C at 2.089", "move_off_the_site_ang": 0.0, "bader_charge_e": 1.61, "gap_on_a_mesh_that_misses_the_band_edges_eV": 2.25}}], "change_in_the_fault's_energy_for_each_percent_of_those_sites_mJ_per_m2": {"about": "It's an estimate for dilute guests spread at random, with no segregation. One part sums the energies on the 4 atomic planes of Si nearest the fault, and is uncertain by about 0.4, from the reference alone. The other is from the fault's own stress, as each per cent changes the lattice by +0.156%, taken as alike along all axes.", "r2SCAN": 0.2, "its_parts": {"from_the_sites": -1.6, "from_the_lattice": 1.8}}, "relaxation_volume_at_the_reference_from_the_cell's_pressure_r2SCAN_ang3": 9.7, "clean_fault_r2SCAN": {"energy_mJ_per_m2": -1.5, "expansion_along_the_normal_ang": 0.015, "volume_for_each_site_ang3": 10.34}, "perfect_crystal_r2SCAN": {"space_group": "F-43m (216)", "unstrained_cell_to_which_the_indices_refer": {"a_ang": 4.356, "b_ang": 4.356, "c_ang": 4.356, "alpha": 90.0, "beta": 90.0, "gamma": 90.0}, "bulk_modulus_at_fixed_shape_and_sites_GPa": 227, "unstrained_gap_eV": 1.72}, "structures_r2SCAN": {"about": "The atoms are those nearest the guest, in Å from it, with z along the fault's normal.", "cell_ang": [[9.241, -5.336, 0.0], [0.0, 10.671, 0.0], [0.0, 0.0, 25.167]], "at_a_height_of_-0.95_ang": ["Sn 0.000 0.000 0.000", "C 0.000 0.000 2.088", "C -1.704 -0.984 -0.700", "C 1.704 -0.984 -0.700", "C 0.000 1.968 -0.700", "Si 1.553 2.711 -0.013", "Si 3.124 -0.010 -0.013", "Si -1.571 -2.701 -0.013", "Si 1.571 -2.701 -0.013", "Si -3.125 -0.010 -0.013", "Si -1.554 2.711 -0.013", "Si 1.557 0.899 2.562", "Si -1.557 0.899 2.562", "Si 0.000 -1.798 2.562", "Si -1.572 -0.908 -2.559", "Si 1.572 -0.908 -2.559", "C 0.000 0.000 -3.138", "Si 0.000 1.816 -2.559"], "at_the_reference": ["Sn 0.000 0.000 0.000", "C 1.704 0.984 -0.699", "C 0.000 -1.967 -0.699", "C -1.704 0.984 -0.699", "C 0.000 0.000 2.092", "Si 1.572 2.701 -0.008", "Si 3.125 0.011 -0.008", "Si -1.553 -2.712 -0.008", "Si 1.553 -2.712 -0.008", "Si -3.125 0.011 -0.008", "Si -1.572 2.701 -0.008", "Si -1.556 -0.899 2.563", "Si 1.556 -0.899 2.563", "Si 0.000 1.797 2.563", "Si 1.571 0.907 -2.553", "Si 0.000 -1.814 -2.553", "Si -1.571 0.907 -2.553"]}, "run_times": ["r²SCAN relaxation of the perfect crystal, in the DFT code (2 atoms): 8 s on 8 vCPUs (AMD EPYC).", "r²SCAN relaxation of a fault, with single points of it and of the perfect crystal, in the DFT code (20 atoms): 52 s on 16 vCPUs (Intel Xeon 6975P-C).", "a search of a guest's sites and forms on the learned potential PET-MAD (240 atoms): 98 s on 16 vCPUs (Intel Xeon).", "r²SCAN runs of the wide cell without a guest, in the DFT code, 2 runs (240 atoms): 30 to 117 s each on 16 vCPUs (AMD EPYC 9755, Intel Xeon).", "r²SCAN relaxation and single point of a guest at one site, in the DFT code, 6 runs (240 atoms): 121 to 333 s each on 16 vCPUs (AMD EPYC, Intel Xeon).", "HSE06 single points on r²SCAN's structures, in the DFT code (240 atoms): 851 s on 32 vCPUs (Intel Xeon).", "PBEsol search for the perfect crystal's volume, in the DFT code (2 atoms): 3 s on 8 vCPUs (AMD EPYC).", "PBEsol single points on r²SCAN's structures, in the DFT code, 4 runs (240 atoms): 79 to 117 s each on 16 vCPUs (Intel Xeon 6975P-C, Intel Xeon Platinum 8488C)."]}